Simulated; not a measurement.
{"property": "how strain changes a point defect's energies", "host": "diamond", "formula": "C", "defect": "Zr on a site of C", "symbol": "Zr_C", "method": "Plane-wave PAW DFT, in a supercell of 256 sites with one k-point away from Γ, Gaussian smearing of 0.01 eV and no symmetry, at 0 K and without vibrations, dispersion or spin–orbit coupling. Each charge starts from its own lowest site, structure and spin, which a search of many sites, rebonded shapes and random moves had found in r²SCAN and HSE06, without strain. HSE06 relaxed the atoms to 0.005 eV/Å without strain, and to 0.01 at each strain of the series. DD-r²SCAN and r²SCAN each moved the atoms again, without strain. Each method has its own lattice and elastic constants, and its cutoff's middle is 390 eV in HSE06, 450 eV in DD-r²SCAN and 450 eV in r²SCAN. DD-r²SCAN is a dielectric-dependent global hybrid on r²SCAN, whose 17.3% of exact exchange is the inverse of r²SCAN's optical permittivity. G₀W₀ gives only the slope of the host's gap, on r²SCAN's orbitals and lattice and among 6×6×6 k-points. Each relaxed cell was searched for lower electronic states, with an open shell's net spin held. A strained one starts from the unstrained structure and magnetic order, so another form may come lower under strain. Dipoles come from the stress less the perfect supercell's, averaged over the defect's own symmetry. Charged formation energies have Kumagai and Oba's correction, with r²SCAN's static permittivity and its slope in the strain. Their dipoles take the band edge's own slope, in place of the program's estimated offset.", "known_error": "Against measurements, and as a share of their mean size, HSE06 missed the volumes of 12 dopants in Si, Ge, GaAs and diamond by 20% on average, the pressure shifts of 16 levels in Si, Ge, GaAs and InP by 19%, and the traceless dipoles of 6 defects in Si and diamond by 26%, with every clear sign right. Most of those levels' shifts are largely the band's own. No other host was checked, and so no oxide or nitride.", "definitions": "Strain and stress are positive in tension. The conventional cell's a lies along x and its b in the plane of x and y, and tensors are listed as xx, yy, zz, yz, xz and xy. The elastic dipole is minus the formation energy's slope in the strain, with the atoms' chemical potentials fixed. The relaxation volume is that energy's slope in the pressure, where 1 Å³ is 6.24 meV/GPa. It's the crystal's change of volume at a fixed number of sites. An atom's listed neighbours are only its nearest, and may leave out bonds that are over about a tenth longer. A charged defect's values depend on where its electrons go, and have the Fermi level tied to the valence band's top unless they name the conduction band. Where a strain splits either edge, dipoles and slopes take its mean, while the series takes the highest valence state and the lowest conduction one. Under biaxial strain the crystal is a film on the named plane with a free face, and under uniaxial stress a bar along the named direction with free sides, both by linear elasticity. Slopes are for the printed orientation under each equivalent plane or direction. The series takes at each sign the one that lowers the energy most, as if the defect could turn. Each charge is oriented and turned by itself, so the difference of two charges' printed slopes needn't be a level's.", "notes": [], "host_crystal": {"space_group": "Fd-3m", "a_b_c_Å": {"HSE06": [3.545, 3.545, 3.545], "DD-r²SCAN": [3.546, 3.546, 3.546], "r²SCAN": [3.56, 3.56, 3.56]}, "volume_per_atom_Å3": {"HSE06": 5.57, "DD-r²SCAN": 5.57, "r²SCAN": 5.64}, "bulk_modulus_GPa": {"HSE06": 471, "DD-r²SCAN": 471, "r²SCAN": 451}, "elastic_constants_in_HSE06_GPa": {"C11": 1138, "C12": 137, "C44": 609}, "band_gap_eV": {"HSE06": 5.33, "DD-r²SCAN": 5.62, "r²SCAN": 4.36}, "gap_under_pressure_meV_per_GPa": {"HSE06": 5.3, "DD-r²SCAN": 5.4, "r²SCAN": 5.1, "G₀W₀": 6.2}, "dipole_to_add_per_unit_charge_for_the_conduction_band_in_HSE06_eV": [2.5, 2.5, 2.5, 0.0, 0.0, 0.0]}, "states": [{"charge": 1, "net_spin_μB": 1, "structure_in_HSE06": {"point_group_within_0.04_Å": "m", "in_words": "One Zr has 3 C at 1.89 to 1.91 Å, 1 C at 2.09 Å, 3 C at 2.25 to 2.31 Å and 9 C at 2.53 to 2.73 Å, and lies 0.43 Å from a site of C, which in the perfect crystal has 4 neighbours at a mean 1.53 Å. The host's other largest moves are C by 0.50 Å, C by 0.50 Å and C by 0.35 Å. The largest moments, in μB, are 0.20 on Zr, 0.19 on C and 0.19 on C.", "nearest_atoms_Å": ["Zr 0.00 0.00 0.00", "C -0.98 -1.41 -0.78", "C 1.41 0.98 -0.78", "C -0.85 0.85 1.48", "C 1.15 -1.15 1.30", "C 0.25 1.66 -1.50", "C -1.66 -0.25 -1.50", "C -1.61 1.61 0.38", "C 0.17 -2.04 -1.49", "C 2.04 -0.17 -1.49", "C -0.68 0.68 -2.35", "C -2.49 0.68 -0.55", "C -0.68 2.49 -0.55", "C -1.66 -2.05 0.33", "C 2.05 1.66 0.33", "C 0.18 1.63 2.17", "C -1.63 -0.18 2.17"]}, "Bader_charges_and_volumes_in_HSE06": "Zr +1.87 e and 9.2 Å³", "elastic_dipole_eV": {"HSE06": [46.6, 46.6, 44.1, 6.1, -6.1, 16.3], "DD-r²SCAN": [47.5, 47.5, 44.9, 6.0, -6.0, 16.5], "r²SCAN": [46.5, 46.5, 44.1, 6.3, -6.3, 15.7]}, "relaxation_volume_Å3": {"HSE06": 15.6, "DD-r²SCAN": 15.9, "r²SCAN": 16.2}, "relaxation_volume_with_the_Fermi_level_at_the_conduction_band_Å3": {"HSE06": 16.4, "DD-r²SCAN": 16.7, "r²SCAN": 17.0}, "slopes_of_the_formation_energy": {"meV_per_%_of_biaxial_strain": {"(0 0 1)": {"HSE06": -827, "DD-r²SCAN": -851, "r²SCAN": -834}, "(0 1 0), (1 0 0)": {"HSE06": -795, "DD-r²SCAN": -819, "r²SCAN": -805}}, "meV_per_%_of_strain_under_uniaxial_stress": {"[1 1 0]": {"HSE06": -574, "DD-r²SCAN": -588, "r²SCAN": -571}, "[1 -1 0]": {"HSE06": -245, "DD-r²SCAN": -254, "r²SCAN": -252}, "[1 0 -1], [0 1 1]": {"HSE06": -456, "DD-r²SCAN": -466, "r²SCAN": -461}, "[1 0 1], [0 1 -1]": {"HSE06": -331, "DD-r²SCAN": -344, "r²SCAN": -334}}}}, {"charge": 0, "net_spin_μB": 0, "structure_in_HSE06": {"point_group_within_0.04_Å": "3m", "in_words": "One Zr has 3 C at 1.88 Å, 4 C at 2.11 to 2.24 Å and 9 C at 2.56 to 2.65 Å, and lies 0.46 Å from a site of C, which in the perfect crystal has 4 neighbours at a mean 1.53 Å. The host's other largest moves are C by 0.43 Å, C by 0.43 Å and C by 0.43 Å.", "nearest_atoms_Å": ["Zr 0.00 0.00 0.00", "C -0.83 0.83 1.47", "C -0.83 -1.46 -0.83", "C 1.47 0.83 -0.83", "C 1.22 -1.22 1.22", "C 0.33 1.57 -1.57", "C -1.57 -0.33 -1.57", "C -1.57 1.57 0.33", "C -0.61 0.61 -2.41", "C -2.41 0.61 -0.61", "C -0.61 2.41 -0.61", "C 0.24 -2.12 -1.57", "C 2.12 -0.24 -1.57", "C 0.24 1.57 2.12", "C -1.57 -2.12 0.24", "C 2.12 1.57 0.24", "C -1.57 -0.24 2.12"]}, "Bader_charges_and_volumes_in_HSE06": "Zr +1.81 e and 9.1 Å³", "elastic_dipole_eV": {"HSE06": [46.2, 46.2, 46.2, 11.8, -11.8, 11.8], "DD-r²SCAN": [47.1, 47.1, 47.1, 11.9, -11.9, 11.9], "r²SCAN": [45.9, 45.9, 45.9, 11.6, -11.6, 11.6]}, "relaxation_volume_Å3": {"HSE06": 15.7, "DD-r²SCAN": 16.0, "r²SCAN": 16.3}, "slopes_of_the_formation_energy": {"meV_per_%_of_biaxial_strain": {"(0 0 1), (0 1 0), (1 0 0)": {"HSE06": -813, "DD-r²SCAN": -837, "r²SCAN": -820}}, "meV_per_%_of_strain_under_uniaxial_stress": {"[1 1 0], [1 0 -1], [0 1 1]": {"HSE06": -522, "DD-r²SCAN": -535, "r²SCAN": -522}, "[1 -1 0], [1 0 1], [0 1 -1]": {"HSE06": -283, "DD-r²SCAN": -294, "r²SCAN": -287}}}}, {"charge": -1, "net_spin_μB": 1, "structure_in_HSE06": {"point_group_within_0.04_Å": "-42m", "in_words": "One Zr has 4 C at 1.93 Å and 12 C at 2.57 to 2.59 Å, and lies on a site of C, which in the perfect crystal has 4 neighbours at a mean 1.53 Å. The host's other largest moves are C by 0.40 Å, C by 0.40 Å, C by 0.40 Å and C by 0.40 Å. The largest moments, in μB, are 0.51 on Zr.", "nearest_atoms_Å": ["Zr 0.00 0.00 0.00", "C -1.11 1.11 1.12", "C -1.11 -1.11 -1.12", "C 1.11 1.11 -1.12", "C 1.11 -1.11 1.12", "C -1.81 -1.81 -0.03", "C -1.81 1.81 0.03", "C 1.81 -1.81 0.03", "C 1.81 1.81 -0.03", "C -0.03 -1.83 -1.84", "C 1.83 0.03 -1.84", "C 0.03 -1.83 1.84", "C 0.03 1.83 -1.84", "C -1.83 -0.03 -1.84", "C -0.03 1.83 1.84", "C 1.83 -0.03 1.84", "C -1.83 0.03 1.84"]}, "Bader_charges_and_volumes_in_HSE06": "Zr +1.57 e and 9.9 Å³", "elastic_dipole_eV": {"HSE06": [44.5, 44.5, 54.8, 0.0, 0.0, 0.0], "DD-r²SCAN": [45.3, 45.3, 55.5, 0.0, 0.0, 0.0], "r²SCAN": [44.0, 44.0, 54.3, 0.0, 0.0, 0.0]}, "relaxation_volume_Å3": {"HSE06": 16.3, "DD-r²SCAN": 16.6, "r²SCAN": 16.8}, "relaxation_volume_with_the_Fermi_level_at_the_conduction_band_Å3": {"HSE06": 15.5, "DD-r²SCAN": 15.7, "r²SCAN": 16.0}, "slopes_of_the_formation_energy": {"meV_per_%_of_biaxial_strain": {"(0 0 1)": {"HSE06": -759, "DD-r²SCAN": -783, "r²SCAN": -763}, "(0 1 0), (1 0 0)": {"HSE06": -886, "DD-r²SCAN": -908, "r²SCAN": -888}}, "meV_per_%_of_strain_under_uniaxial_stress": {"[1 1 0], [1 -1 0]": {"HSE06": -376, "DD-r²SCAN": -388, "r²SCAN": -376}, "[1 0 -1], [0 1 1], [1 0 1], [0 1 -1]": {"HSE06": -439, "DD-r²SCAN": -449, "r²SCAN": -438}}}}], "levels": [{"transition": "(+1/0)", "above_the_valence_band_eV": {"HSE06": 0.47, "DD-r²SCAN": 0.6, "r²SCAN": 0.11}, "growth_of_its_distance_from_the_valence_band_meV_per_GPa": {"HSE06": 1, "DD-r²SCAN": 1, "r²SCAN": 1}, "growth_of_its_distance_from_the_conduction_band_meV_per_GPa": {"HSE06": 4, "DD-r²SCAN": 5, "r²SCAN": 5}}, {"transition": "(0/-1)", "above_the_valence_band_eV": {"HSE06": 4.86, "DD-r²SCAN": 4.97, "r²SCAN": 4.21}, "growth_of_its_distance_from_the_valence_band_meV_per_GPa": {"HSE06": 4, "DD-r²SCAN": 3, "r²SCAN": 3}, "growth_of_its_distance_from_the_conduction_band_meV_per_GPa": {"HSE06": 2, "DD-r²SCAN": 2, "r²SCAN": 2}}], "agreement_of_the_methods": "Each of the defect's volumes and slopes has 3 methods. Of the 19 that aren't close to zero, they agree on every sign, and their range is a median 3% of the largest size. They agree on the order of the charges' volumes.", "series_in_HSE06": {"hydrostatic_pressure": {"volume_change_%": [-1.5, 0.0, 1.5], "pressure_GPa": [7.27, 0.0, -6.85], "band_gap_eV": [5.365, 5.327, 5.29], "charge_+1": {"change_in_formation_energy_meV": [694, 0, -678], "the_same_at_the_conduction_band_meV": [732, 0, -715], "mean_distance_from_Zr_to_its_4_nearest_C_Å": [1.935, 1.944, 1.952]}, "charge_0": {"change_in_formation_energy_meV": [701, 0, -686], "mean_distance_from_Zr_to_its_3_nearest_C_Å": [1.873, 1.88, 1.887]}, "charge_-1": {"change_in_formation_energy_meV": [727, 0, -713], "mean_distance_from_Zr_to_its_4_nearest_C_Å": [1.923, 1.93, 1.937]}, "(+1/0)_above_the_valence_band_eV": [0.475, 0.468, 0.461], "(0/-1)_above_the_valence_band_eV": [4.883, 4.856, 4.829]}, "biaxial_strain_on_(0 0 1)_unless_another_is_named": {"strain_%": [-2.0, -1.0, 0.0, 1.0, 2.0], "stress_GPa": [-26.75, -12.89, 0.0, 11.97, 23.08], "volume_change_per_unit_strain": 1.76, "band_gap_eV": [5.068, 5.2, 5.327, 4.951, 4.59], "rise_of_the_valence_top_beyond_its_mean_slope_meV": [146, 69, 0, 130, 254], "what_spin–orbit_coupling_would_add_to_that_rise_meV": [0, 0, 0, -5, -5], "charge_+1": {"plane": ["(0 1 0)", "(0 1 0)", null, "(0 0 1)", "(0 0 1)"], "change_in_formation_energy_meV": [1686, 852, 0, -697, -1402], "the_same_at_the_conduction_band_meV": [1427, 725, 0, -1073, -2139], "mean_distance_from_Zr_to_its_4_nearest_C_Å": [1.922, 1.934, 1.944, 1.953, 1.962]}, "charge_0": {"change_in_formation_energy_meV": [1631, 814, 0, -812, -1621], "mean_distance_from_Zr_to_its_3_nearest_C_Å": [1.864, 1.872, 1.88, 1.889, 1.898]}, "charge_-1": {"plane": ["(0 0 1)", "(0 0 1)", null, "(0 1 0)", "(0 1 0)"], "change_in_formation_energy_meV": [1353, 685, 0, -1042, -2080], "mean_distance_from_Zr_to_its_4_nearest_C_Å": [1.911, 1.921, 1.93, 1.938, 1.947]}, "(+1/0)_above_the_valence_band_eV": [0.414, 0.43, 0.468, 0.353, 0.249], "(0/-1)_above_the_valence_band_eV": [4.578, 4.727, 4.856, 4.626, 4.396]}, "uniaxial_stress_along_[1 1 0]_unless_another_is_named": {"strain_%": [-1.0, 0.0, 1.0], "stress_GPa": [-12.67, 0.0, 11.93], "volume_change_per_unit_strain": 0.87, "band_gap_eV": [5.246, 5.327, 5.129], "rise_of_the_valence_top_beyond_its_mean_slope_meV": [52, 0, 63], "what_spin–orbit_coupling_would_add_to_that_rise_meV": [-4, 0, -4], "charge_+1": {"direction": ["[1 -1 0]", null, "[1 1 0]"], "change_in_formation_energy_meV": [287, 0, -507], "the_same_at_the_conduction_band_meV": [206, 0, -705], "mean_distance_from_Zr_to_its_4_nearest_C_Å": [1.939, 1.944, 1.949]}, "charge_0": {"direction": ["[1 -1 0]", null, "[1 1 0]"], "change_in_formation_energy_meV": [276, 0, -520], "mean_distance_from_Zr_to_its_3_nearest_C_Å": [1.878, 1.88, 1.886]}, "charge_-1": {"direction": ["[1 1 0]", null, "[1 0 -1]"], "change_in_formation_energy_meV": [292, 0, -517], "mean_distance_from_Zr_to_its_4_nearest_C_Å": [1.926, 1.93, 1.934]}, "(+1/0)_above_the_valence_band_eV": [0.456, 0.468, 0.455], "(0/-1)_above_the_valence_band_eV": [4.873, 4.856, 4.859]}}, "run_times": ["HSE06 relaxation and search for lower states of the perfect supercell, in the DFT code (256 atoms): 571 s on 8 vCPUs (AMD EPYC).", "HSE06 relaxation and search for lower states, in the DFT code, 3 runs (256 atoms): 1,992 to 6,753 s each on 8 vCPUs (AMD EPYC 9755).", "HSE06 relaxations and searches for lower states under strain of the perfect supercell, in the DFT code, 3 runs (256 atoms): 35 to 52 s each on one H200.", "HSE06 relaxations and searches for lower states under strain of the perfect supercell, in the DFT code, 3 runs (256 atoms): 32 to 60 s each on one H100.", "HSE06 relaxations and searches for lower states under strain, in the DFT code, 3 runs (256 atoms): 7,624 to 26,884 s each on 8 vCPUs (Intel Xeon).", "DD-r²SCAN relaxation and search for lower states of the perfect supercell, in the DFT code (256 atoms): 37 s on one H200.", "DD-r²SCAN relaxation and search for lower states, in the DFT code, 3 runs (256 atoms): 35 to 64 s each on one H100.", "r²SCAN relaxation and search for lower states of the perfect supercell, in the DFT code (256 atoms): 114 s on 8 vCPUs (AMD EPYC).", "r²SCAN relaxation and search for lower states, in the DFT code, 3 runs (256 atoms): 247 to 781 s each on 8 vCPUs (AMD EPYC 9755, Intel Xeon)."]}